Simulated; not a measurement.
{"subject": "Diffusion of Ni along the Σ5 (310)[001] symmetric tilt boundary of Ag (fcc)", "series": ["Solutes and the host's own atoms diffusing along the Σ5 (310)[001] symmetric tilt boundary of Ag (fcc), in which the moving element changes", "Diffusion of Ni along grain boundaries of Ag (fcc), in which the boundary changes", "Diffusion of Ni along the Σ5 (310)[001] symmetric tilt boundary of metals, in which the host changes"], "method": "Plane-wave PAW r²SCAN, at a cutoff of 480 eV, with no spin–orbit coupling, zero-point energy, tunnelling or entropy. The periodic cell has 160 sites and one defect, 10.5 Å from its images. Its size is fixed, as are the atoms at its second boundary, 13.4 Å away. The perfect crystal's cell has 108 sites, and meshes that are about as dense. A learned potential proposed the defect's forms and the hops between them, some of several atoms at once, within about 4.5 Å of the boundary. An optimiser of ours then relaxed on r²SCAN's forces the forms that might be lowest, and the forms and saddles of the lowest routes, aiming at 0.03 eV/Å, on 4 k-points and with a Gaussian smearing of 0.25 eV. It passed by those of the host's hops that the potential, corrected by the case's DFT results, put about 0.3 eV or more under their route's top. Each relaxed hop was traced from end to end, in steps that move no atom by more than about 1 Å, so a short one may have no points but its ends and its top. No frequencies were calculated. Each energy is a single point on 19 k-points, with a search for lower electronic states, extrapolated from a smearing of 0.15 eV. There the program solves a few k-points and interpolates to the rest, and the search's trials take a coarser mesh. The other methods are such single points on r²SCAN's deciding structures, on 19 k-points, scaled to their own volume of Ag: PBEsol (360 eV, lengths × 0.9869) and RPBE (360 eV, lengths × 1.0255). Lengths, charges and moments are r²SCAN's. A route is a chain of hops that carries Ni on without end, at least partly along the named direction, and its migration barrier is its highest point over that defect's lowest form. A guest and its vacancy or extra atom travel together, within about half the cell's width, so routes on which they part are left out. Each activation energy counts from the lowest state in its own cell, so where the boundary binds the mover it can have a higher one than the crystal and still carry more. An activation energy adds the cost of forming that defect from the lowest state of Ni in the same cell, with the host's atoms taken from or given to the perfect crystal.", "known_errors": "In random cases without a gap, a second search, twice as hard and on another potential, changed the easiest direction's value by 0.03 eV on average (2% of the mean value), and by over 0.1 eV in 4 of 32, and the other direction's by 0.02 eV on average (1% of the mean value), and by over 0.1 eV in 3 of 32. In tests, mostly of metals' grain boundaries, a new search in a cell of about twice the area changed the easiest direction's value by 0.15 eV on average (8% of the mean value), and by over 0.1 eV in 7 of 12, and the other direction's by 0.13 eV on average (6% of the mean value), and by over 0.1 eV in 3 of 11. One ordered boundary or interface at 0 K isn't a real one, which is more disordered and has many routes.", "lab_check": "This sort missed its lab check, of activation energies in metals. Differences between guests in one metal were off by 0.41 eV, or 148% of their measured size. Differences between metals' self-diffusion were off by 0.50 eV, or 54% of their measured size. Most guests' measurements are of the triple product, which includes segregation, and were compared with the route's top over the guest in the perfect crystal. The median of three of our higher-energy boundaries stood for a polycrystal. Each was taken in its easiest direction, though a real polycrystal needs the harder ones too.", "clean_boundary": {"method": "r²SCAN", "crystal": "fcc", "sigma": 5, "disorientation_deg": 36.87, "energy_J_m2": 0.552, "excess_volume_A": 0.39, "work_of_separation_J_m2": 1.64, "roomiest_hole_radius_A": 2.33, "roomiest_hole_radius_in_the_bulk_A": 2.05, "repeat_in_coincidence_cells": 1, "found_by": "A search of 2,665 trials on interatomic potentials, ranked by the learned PET-MAD, varied the grains' slide, the boundary's number of atoms and its repeat, at the crystal's composition. r²SCAN relaxed the lowest candidates, and this is the lowest of those that ended soundly, or the simplest that ties with it."}, "in_the_perfect_crystal": [{"defect": "Ni on a site", "searched": {"PET-MAD": {"starts": 5, "forms": 1}, "r²SCAN": {"forms": 1}}, "forms": [{"form": "A", "Ni": {"neighbours_A": {"Ag": [2.84, 2.84, 2.84, 2.84, 2.84, 2.84, 2.84, 2.84, 2.84, 2.84, 2.84, 2.84]}, "next_atom_beyond_those_A": 4.11, "Voronoi_volume_A3": 16.2, "from_the_nearest_Ag_site_A": 0.0, "Bader_charge_e": 0.05, "moment_muB": 0.0}, "over_the_lowest_form_eV": {"r²SCAN": 0.0}}], "lowest_form_over_the_lowest_state_of_Ni_here_eV": {"r²SCAN": 0.0, "PBEsol": 0.0, "RPBE": 0.0}}, {"defect": "Ni in place of Ag, with one Ag vacancy", "searched": {"PET-MAD": {"starts": 20, "forms": 4, "paths": 6}, "r²SCAN": {"forms": 4, "paths": 1}}, "forms": [{"form": "A", "Ni": {"neighbours_A": {"Ag": [2.82, 2.83, 2.83, 2.83, 2.83, 2.83, 2.83, 2.83, 2.85, 2.85, 2.86, 2.86]}, "next_atom_beyond_those_A": 4.11, "Voronoi_volume_A3": 16.2, "from_the_nearest_Ag_site_A": 0.02, "Bader_charge_e": 0.05, "moment_muB": -0.0}, "emptiest_Ag_site_before_it_was_emptied": {"neighbours_A": {"Ag": [2.9, 2.9, 2.9, 2.9, 2.9, 2.9, 2.9, 2.9, 2.9, 2.9, 2.9, 2.9]}, "next_atom_beyond_those_A": 4.11, "Voronoi_volume_A3": 17.3}, "nearest_atom_to_that_site_now_A": 2.85, "Ni_to_that_A": 4.08, "over_the_lowest_form_eV": {"r²SCAN": 0.0}}, {"form": "B", "Ni": {"neighbours_A": {"Ag": [2.83, 2.84, 2.84, 2.84, 2.84, 2.84, 2.84, 2.84, 2.84, 2.85, 2.85, 2.85]}, "next_atom_beyond_those_A": 4.1, "Voronoi_volume_A3": 16.2, "from_the_nearest_Ag_site_A": 0.02, "Bader_charge_e": 0.05, "moment_muB": -0.0}, "emptiest_Ag_site_before_it_was_emptied": {"neighbours_A": {"Ag": [2.9, 2.9, 2.9, 2.9, 2.9, 2.9, 2.9, 2.9, 2.9, 2.9, 2.9, 2.9]}, "next_atom_beyond_those_A": 4.11, "Voronoi_volume_A3": 17.3}, "nearest_atom_to_that_site_now_A": 2.85, "Ni_to_that_A": 5.01, "over_the_lowest_form_eV": {"r²SCAN": 0.03}}, {"form": "C", "Ni": {"neighbours_A": {"Ag": [2.84, 2.84, 2.84, 2.84, 2.84, 2.84, 2.84, 2.84, 2.84, 2.84, 2.85, 2.87]}, "next_atom_beyond_those_A": 4.1, "Voronoi_volume_A3": 16.2, "from_the_nearest_Ag_site_A": 0.01, "Bader_charge_e": 0.05, "moment_muB": -0.0}, "emptiest_Ag_site_before_it_was_emptied": {"neighbours_A": {"Ag": [2.9, 2.9, 2.9, 2.9, 2.9, 2.9, 2.9, 2.9, 2.9, 2.9, 2.9, 2.9]}, "next_atom_beyond_those_A": 4.11, "Voronoi_volume_A3": 17.3}, "nearest_atom_to_that_site_now_A": 2.85, "Ni_to_that_A": 5.81, "over_the_lowest_form_eV": {"r²SCAN": 0.05}}, {"form": "D", "Ni": {"neighbours_A": {"Ag": [2.78, 2.8, 2.8, 2.8, 2.8, 2.82, 2.82, 2.82, 2.82, 2.85, 2.85]}, "next_atom_beyond_those_A": 4.05, "Voronoi_volume_A3": 16.8, "from_the_nearest_Ag_site_A": 0.08, "Bader_charge_e": 0.04, "moment_muB": 0.0}, "emptiest_Ag_site_before_it_was_emptied": {"neighbours_A": {"Ag": [2.9, 2.9, 2.9, 2.9, 2.9, 2.9, 2.9, 2.9, 2.9, 2.9, 2.9, 2.9]}, "next_atom_beyond_those_A": 4.11, "Voronoi_volume_A3": 17.3}, "nearest_atom_to_that_site_now_A": 2.78, "Ni_to_that_A": 2.98, "over_the_lowest_form_eV": {"r²SCAN": 0.09}}], "lowest_form_over_the_lowest_state_of_Ni_here_eV": {"r²SCAN": 0.82, "PBEsol": 0.98, "RPBE": 0.64}, "main_hops": [{"hop": 1, "between_forms": ["D", "D"], "atoms_that_move_A": [["Ni", 3.07]], "Ni_at_the_top": {"neighbours_A": {"Ag": [2.58, 2.58, 2.58, 2.59, 3.07, 3.07, 3.11, 3.11]}, "next_atom_beyond_those_A": 3.8, "Voronoi_volume_A3": 20.6, "Bader_charge_e": 0.21, "moment_muB": 1.04}, "top_over_its_two_ends_eV": {"r²SCAN": [0.72, 0.72]}, "top_over_the_lowest_form_eV": {"r²SCAN": 0.82}}], "lowest_route_in_any_direction": {"hops_in_a_repeat": 4, "repeat_A": 2.9, "highest_hop": 1, "migration_barrier_eV": {"r²SCAN": 0.82, "PBEsol": 1.02, "RPBE": 0.82}}}, {"defect": "Ni as an interstitial, or on a site beside an interstitial Ag atom", "searched": {"PET-MAD": {"starts": 65, "forms": 6, "paths": 204}, "r²SCAN": {"forms": 1, "paths": 3, "further_tops_looked_at": 15}}, "forms": [{"form": "A", "Ni": {"neighbours_A": {"Ag": [2.32, 2.43, 2.44, 2.44, 2.44, 2.69, 3.05, 3.05, 3.07, 3.07]}, "next_atom_beyond_those_A": 4.03, "Voronoi_volume_A3": 13.8, "from_the_nearest_Ag_site_A": 1.37, "Bader_charge_e": 0.0, "moment_muB": -0.0}, "host_atoms_well_off_their_sites": 1, "over_the_lowest_form_eV": {"r²SCAN": 0.0}}], "lowest_form_over_the_lowest_state_of_Ni_here_eV": {"r²SCAN": 2.02, "PBEsol": 2.45, "RPBE": 1.74}, "main_hops": [{"hop": 1, "between_forms": ["A", "A"], "atoms_that_move_A": [["Ni", 2.9], ["Ag", 0.99], ["Ag", 0.98]], "Ni_at_the_top": {"neighbours_A": {"Ag": [2.29, 2.29, 2.56, 2.56, 2.57, 2.57]}, "next_atom_beyond_those_A": 3.12, "Voronoi_volume_A3": 14.0, "Bader_charge_e": 0.01, "moment_muB": -0.0}, "top_over_its_two_ends_eV": {"r²SCAN": [0.49, 0.49]}, "top_over_the_lowest_form_eV": {"r²SCAN": 0.49}}], "lowest_route_in_any_direction": {"hops_in_a_repeat": 1, "repeat_A": 2.9, "highest_hop": 1, "migration_barrier_eV": {"r²SCAN": 0.49, "PBEsol": 0.54, "RPBE": 0.45}}}], "at_the_boundary": [{"defect": "Ni on a site", "searched": {"PET-MAD": {"starts": 24, "forms": 8}, "r²SCAN": {"forms": 6}}, "forms": [{"form": "A", "Ni": {"height_A": 0.0, "neighbours_A": {"Ag": [2.67, 2.67, 2.67, 2.67, 2.68, 2.68, 2.76, 2.76, 2.83, 2.83]}, "next_atom_beyond_those_A": 3.91, "Voronoi_volume_A3": 15.3, "from_the_nearest_Ag_site_A": 0.11, "Bader_charge_e": 0.01, "moment_muB": 0.0}, "over_the_lowest_form_eV": {"r²SCAN": 0.0}}, {"form": "B", "Ni": {"height_A": 1.4, "neighbours_A": {"Ag": [2.55, 2.65, 2.69, 2.69, 2.7, 2.79, 2.79, 2.79, 2.91, 2.91]}, "next_atom_beyond_those_A": 3.86, "Voronoi_volume_A3": 15.9, "from_the_nearest_Ag_site_A": 0.11, "Bader_charge_e": 0.03, "moment_muB": 0.0}, "over_the_lowest_form_eV": {"r²SCAN": 0.01}}, {"form": "C", "Ni": {"height_A": 3.81, "neighbours_A": {"Ag": [2.71, 2.81, 2.82, 2.82, 2.83, 2.83, 2.84, 2.84, 2.87, 2.88, 2.89, 2.89]}, "next_atom_beyond_those_A": 3.99, "Voronoi_volume_A3": 16.1, "from_the_nearest_Ag_site_A": 0.02, "Bader_charge_e": 0.06, "moment_muB": -0.0}, "over_the_lowest_form_eV": {"r²SCAN": 0.05}}], "lowest_form_over_the_lowest_state_of_Ni_here_eV": {"r²SCAN": 0.26, "PBEsol": 0.25, "RPBE": 0.2}}, {"defect": "Ni in place of Ag, with one Ag vacancy", "searched": {"PET-MAD": {"starts": 173, "forms": 181, "paths": 778}, "r²SCAN": {"forms": 34, "paths": 21, "further_tops_looked_at": 15}}, "forms": [{"form": "A", "Ni": {"height_A": 0.0, "neighbours_A": {"Ag": [2.64, 2.64, 2.66, 2.66, 2.67, 2.67, 2.76, 2.77, 2.87, 2.87]}, "next_atom_beyond_those_A": 3.89, "Voronoi_volume_A3": 15.2, "from_the_nearest_Ag_site_A": 0.1, "Bader_charge_e": 0.01, "moment_muB": 0.0}, "emptiest_Ag_site_before_it_was_emptied": {"height_A": 1.32, "neighbours_A": {"Ag": [2.65, 2.78, 2.81, 2.81, 2.81, 2.9, 2.9, 2.91, 3.03, 3.03]}, "next_atom_beyond_those_A": 3.94, "Voronoi_volume_A3": 18.1}, "nearest_atom_to_that_site_now_A": 2.19, "Ni_to_that_A": 4.22, "over_the_lowest_form_eV": {"r²SCAN": 0.0}}, {"form": "B", "Ni": {"height_A": 0.01, "neighbours_A": {"Ag": [2.66, 2.66, 2.68, 2.68, 2.68, 2.68, 2.73, 2.77, 2.78, 2.84]}, "next_atom_beyond_those_A": 3.89, "Voronoi_volume_A3": 15.1, "from_the_nearest_Ag_site_A": 0.12, "Bader_charge_e": 0.01, "moment_muB": -0.0}, "emptiest_Ag_site_before_it_was_emptied": {"height_A": 1.32, "neighbours_A": {"Ag": [2.65, 2.78, 2.81, 2.81, 2.81, 2.9, 2.9, 2.91, 3.03, 3.03]}, "next_atom_beyond_those_A": 3.94, "Voronoi_volume_A3": 18.1}, "nearest_atom_to_that_site_now_A": 2.2, "Ni_to_that_A": 4.97, "over_the_lowest_form_eV": {"r²SCAN": 0.01}}, {"form": "C", "Ni": {"height_A": 1.4, "neighbours_A": {"Ag": [2.54, 2.63, 2.67, 2.68, 2.69, 2.76, 2.79, 2.81, 2.89, 2.92]}, "next_atom_beyond_those_A": 3.84, "Voronoi_volume_A3": 15.8, "from_the_nearest_Ag_site_A": 0.11, "Bader_charge_e": 0.02, "moment_muB": 0.0}, "emptiest_Ag_site_before_it_was_emptied": {"height_A": 1.32, "neighbours_A": {"Ag": [2.65, 2.78, 2.81, 2.81, 2.81, 2.9, 2.9, 2.91, 3.03, 3.03]}, "next_atom_beyond_those_A": 3.94, "Voronoi_volume_A3": 18.1}, "nearest_atom_to_that_site_now_A": 2.2, "Ni_to_that_A": 4.1, "over_the_lowest_form_eV": {"r²SCAN": 0.03}}, {"form": "D", "Ni": {"height_A": 1.41, "neighbours_A": {"Ag": [2.55, 2.65, 2.68, 2.69, 2.69, 2.76, 2.8, 2.8, 2.91, 2.92]}, "next_atom_beyond_those_A": 3.84, "Voronoi_volume_A3": 15.9, "from_the_nearest_Ag_site_A": 0.12, "Bader_charge_e": 0.02, "moment_muB": -0.0}, "emptiest_Ag_site_before_it_was_emptied": {"height_A": 1.32, "neighbours_A": {"Ag": [2.65, 2.78, 2.81, 2.81, 2.81, 2.9, 2.9, 2.91, 3.03, 3.03]}, "next_atom_beyond_those_A": 3.94, "Voronoi_volume_A3": 18.1}, "nearest_atom_to_that_site_now_A": 2.22, "Ni_to_that_A": 6.4, "over_the_lowest_form_eV": {"r²SCAN": 0.06}}, {"form": "E", "Ni": {"height_A": 2.61, "neighbours_A": {"Ag": [2.64, 2.67, 2.72, 2.73, 2.75, 2.75, 2.81, 2.81, 2.82, 2.82]}, "next_atom_beyond_those_A": 3.51, "Voronoi_volume_A3": 16.0, "from_the_nearest_Ag_site_A": 0.19, "Bader_charge_e": 0.04, "moment_muB": -0.0}, "emptiest_Ag_site_before_it_was_emptied": {"height_A": 1.32, "neighbours_A": {"Ag": [2.65, 2.78, 2.81, 2.81, 2.81, 2.9, 2.9, 2.91, 3.03, 3.03]}, "next_atom_beyond_those_A": 3.94, "Voronoi_volume_A3": 18.1}, "nearest_atom_to_that_site_now_A": 2.15, "Ni_to_that_A": 4.1, "over_the_lowest_form_eV": {"r²SCAN": 0.1}}, {"form": "F", "Ni": {"height_A": 0.2, "neighbours_A": {"Ag": [2.51, 2.56, 2.56, 2.57, 2.6, 2.65, 2.71, 2.81, 2.84]}, "next_atom_beyond_those_A": 3.4, "Voronoi_volume_A3": 15.3, "from_the_nearest_Ag_site_A": 2.18, "Bader_charge_e": 0.01, "moment_muB": 0.0}, "emptiest_Ag_site_before_it_was_emptied": {"height_A": 1.32, "neighbours_A": {"Ag": [2.65, 2.78, 2.81, 2.81, 2.81, 2.9, 2.9, 2.91, 3.03, 3.03]}, "next_atom_beyond_those_A": 3.94, "Voronoi_volume_A3": 18.1}, "nearest_atom_to_that_site_now_A": 2.3, "Ni_to_that_A": 2.34, "over_the_lowest_form_eV": {"r²SCAN": 0.42}}, {"form": "G", "Ni": {"height_A": 0.34, "neighbours_A": {"Ag": [2.56, 2.59, 2.6, 2.61, 2.63, 2.71, 2.74, 2.74, 2.76, 2.81]}, "next_atom_beyond_those_A": 3.68, "Voronoi_volume_A3": 14.4, "from_the_nearest_Ag_site_A": 2.04, "Bader_charge_e": 0.02, "moment_muB": -0.0}, "emptiest_Ag_site_before_it_was_emptied": {"height_A": 3.12, "neighbours_A": {"Ag": [2.81, 2.81, 2.87, 2.88, 2.88, 2.89, 2.89, 2.92, 2.94, 2.94, 2.95, 3.32]}, "next_atom_beyond_those_A": 4.07, "Voronoi_volume_A3": 17.6}, "nearest_atom_to_that_site_now_A": 2.25, "Ni_to_that_A": 4.98, "host_atoms_well_off_their_sites": 1, "over_the_lowest_form_eV": {"r²SCAN": 0.43}}, {"form": "H", "Ni": {"height_A": 0.51, "neighbours_A": {"Ag": [2.6, 2.61, 2.62, 2.65, 2.68, 2.68, 2.7, 2.76, 2.81]}, "next_atom_beyond_those_A": 3.79, "Voronoi_volume_A3": 16.6, "from_the_nearest_Ag_site_A": 1.87, "Bader_charge_e": 0.03, "moment_muB": -0.0}, "emptiest_Ag_site_before_it_was_emptied": {"height_A": 3.12, "neighbours_A": {"Ag": [2.81, 2.81, 2.87, 2.88, 2.88, 2.89, 2.89, 2.92, 2.94, 2.94, 2.95, 3.32]}, "next_atom_beyond_those_A": 4.07, "Voronoi_volume_A3": 17.6}, "nearest_atom_to_that_site_now_A": 2.28, "Ni_to_that_A": 4.91, "over_the_lowest_form_eV": {"r²SCAN": 0.48}}, {"form": "I", "Ni": {"height_A": 1.91, "neighbours_A": {"Ag": [2.57, 2.59, 2.64, 2.65, 2.67, 2.75, 2.76, 2.8, 2.86]}, "next_atom_beyond_those_A": 3.54, "Voronoi_volume_A3": 16.3, "from_the_nearest_Ag_site_A": 1.41, "Bader_charge_e": 0.04, "moment_muB": 0.0}, "emptiest_Ag_site_before_it_was_emptied": {"height_A": 1.32, "neighbours_A": {"Ag": [2.65, 2.78, 2.81, 2.81, 2.81, 2.9, 2.9, 2.91, 3.03, 3.03]}, "next_atom_beyond_those_A": 3.94, "Voronoi_volume_A3": 18.1}, "nearest_atom_to_that_site_now_A": 1.89, "Ni_to_that_A": 3.84, "host_atoms_well_off_their_sites": 2, "over_the_lowest_form_eV": {"r²SCAN": 0.5}}], "lowest_form_over_the_lowest_state_of_Ni_here_eV": {"r²SCAN": 0.77, "PBEsol": 0.82, "RPBE": 0.57}, "main_hops": [{"hop": 1, "between_forms": ["one that isn't listed", "one that isn't listed"], "atoms_that_move_A": [["Ag", 2.21]], "Ag_at_the_top": {"height_A": 2.14, "neighbours_A": {"Ag": [2.66, 2.76, 2.76, 2.8, 2.85, 3.12, 3.23, 3.26, 3.37]}, "next_atom_beyond_those_A": 3.63, "Voronoi_volume_A3": 21.2, "Bader_charge_e": 0.02, "moment_muB": 0.0}, "top_over_the_lowest_form_eV": {"r²SCAN": 0.5}}, {"hop": 2, "between_forms": ["I", "one that isn't listed"], "atoms_that_move_A": [["Ag", 1.74], ["Ag", 1.64], ["Ni", 1.39]], "Ni_at_the_top": {"height_A": 1.91, "neighbours_A": {"Ag": [2.56, 2.59, 2.63, 2.63, 2.66, 2.67, 2.7, 2.74, 2.97, 3.19]}, "next_atom_beyond_those_A": 3.9, "Voronoi_volume_A3": 15.3, "Bader_charge_e": 0.03, "moment_muB": -0.0}, "top_over_the_lowest_form_eV": {"r²SCAN": 0.54}}, {"hop": 3, "between_forms": ["I", "E"], "atoms_that_move_A": [["Ni", 1.97], ["Ag", 1.49], ["Ag", 0.81]], "Ni_at_the_top": {"height_A": 2.21, "neighbours_A": {"Ag": [2.53, 2.53, 2.65, 2.69, 2.7, 2.74, 2.78, 3.0]}, "next_atom_beyond_those_A": 3.32, "Voronoi_volume_A3": 17.1, "Bader_charge_e": 0.05, "moment_muB": -0.0}, "top_over_its_two_ends_eV": {"r²SCAN": [0.11, 0.51]}, "top_over_the_lowest_form_eV": {"r²SCAN": 0.61}}, {"hop": 4, "between_forms": ["one that isn't listed", "one that isn't listed"], "atoms_that_move_A": [["Ni", 2.04]], "Ni_at_the_top": {"height_A": 1.11, "neighbours_A": {"Ag": [2.59, 2.6, 2.61, 2.62, 2.69]}, "next_atom_beyond_those_A": 2.97, "Voronoi_volume_A3": 18.1, "Bader_charge_e": 0.08, "moment_muB": -0.0}, "top_over_the_lowest_form_eV": {"r²SCAN": 0.66}}, {"hop": 5, "between_forms": ["F", "D"], "atoms_that_move_A": [["Ni", 2.37]], "Ni_at_the_top": {"height_A": 0.81, "neighbours_A": {"Ag": [2.51, 2.53, 2.56, 2.57, 2.7, 2.71, 2.91, 3.08]}, "next_atom_beyond_those_A": 3.37, "Voronoi_volume_A3": 16.9, "Bader_charge_e": 0.03, "moment_muB": -0.0}, "top_over_its_two_ends_eV": {"r²SCAN": [0.25, 0.61]}, "top_over_the_lowest_form_eV": {"r²SCAN": 0.67}}, {"hop": 6, "between_forms": ["one that isn't listed", "H"], "atoms_that_move_A": [["Ag", 2.24]], "Ag_at_the_top": {"height_A": 2.2, "neighbours_A": {"Ag": [2.7, 2.77, 2.78, 2.86, 2.89, 3.05, 3.24, 3.29, 3.4]}, "next_atom_beyond_those_A": 3.51, "Voronoi_volume_A3": 21.6, "Bader_charge_e": 0.02, "moment_muB": -0.0}, "top_over_the_lowest_form_eV": {"r²SCAN": 0.68}}, {"hop": 7, "between_forms": ["H", "G"], "atoms_that_move_A": [["Ag", 2.34], ["Ag", 1.72]], "Ag_at_the_top": {"height_A": 2.08, "neighbours_A": {"Ag": [2.67, 2.71, 2.83, 2.83, 2.84, 2.9, 3.12, 3.2], "Ni": [3.28]}, "next_atom_beyond_those_A": 3.42, "Voronoi_volume_A3": 20.1, "Bader_charge_e": 0.01, "moment_muB": 0.0}, "top_over_its_two_ends_eV": {"r²SCAN": [0.21, 0.26]}, "top_over_the_lowest_form_eV": {"r²SCAN": 0.69}}], "lowest_route_along_[001]": {"hops_in_a_repeat": 6, "repeat_A": {"[001]": 4.1, "[1-30]": 0.0}, "highest_hop": 3, "migration_barrier_eV": {"r²SCAN": 0.61, "PBEsol": 0.7, "RPBE": 0.55}}, "lowest_route_along_[1-30]": {"hops_in_a_repeat": 25, "repeat_A": {"[001]": 0.0, "[1-30]": 6.49}, "highest_hop": 7, "migration_barrier_eV": {"r²SCAN": 0.69, "PBEsol": 0.84, "RPBE": 0.59}}}, {"defect": "Ni as an interstitial, or on a site beside an interstitial Ag atom", "searched": {"PET-MAD": {"starts": 138, "forms": 51, "paths": 500}, "r²SCAN": {"forms": 7, "paths": 8, "further_tops_looked_at": 3}}, "forms": [{"form": "A", "Ni": {"height_A": 0.01, "neighbours_A": {"Ag": [2.52, 2.52, 2.56, 2.6, 2.6, 2.6, 2.6, 2.77, 2.77]}, "next_atom_beyond_those_A": 3.26, "Voronoi_volume_A3": 14.0, "from_the_nearest_Ag_site_A": 2.3, "Bader_charge_e": 0.0, "moment_muB": -0.0}, "over_the_lowest_form_eV": {"r²SCAN": 0.0}}, {"form": "B", "Ni": {"height_A": 1.45, "neighbours_A": {"Ag": [2.56, 2.61, 2.63, 2.66, 2.66, 2.67, 2.76, 2.76, 2.9, 3.14]}, "next_atom_beyond_those_A": 3.66, "Voronoi_volume_A3": 15.6, "from_the_nearest_Ag_site_A": 0.23, "Bader_charge_e": 0.03, "moment_muB": 0.0}, "Ag_atom_farthest_off_a_site": {"height_A": 0.15, "neighbours_A": {"Ni": [2.56], "Ag": [2.65, 2.65, 2.71, 2.71, 2.72, 2.74, 2.9, 2.94, 3.05, 3.29]}, "next_atom_beyond_those_A": 4.03, "Voronoi_volume_A3": 15.6, "from_the_nearest_Ag_site_A": 2.15}, "Ni_to_that_A": 2.56, "host_atoms_well_off_their_sites": 1, "over_the_lowest_form_eV": {"r²SCAN": 0.4}}, {"form": "C", "Ni": {"height_A": 1.51, "neighbours_A": {"Ag": [2.42, 2.52, 2.53, 2.53, 2.54, 2.77, 2.77, 2.79, 2.79, 3.0]}, "next_atom_beyond_those_A": 3.96, "Voronoi_volume_A3": 14.0, "from_the_nearest_Ag_site_A": 1.61, "Bader_charge_e": 0.0, "moment_muB": -0.0}, "over_the_lowest_form_eV": {"r²SCAN": 0.51}}], "lowest_form_over_the_lowest_state_of_Ni_here_eV": {"r²SCAN": 0.0, "PBEsol": 0.0, "RPBE": 0.0}, "main_hops": [{"hop": 1, "between_forms": ["A", "B"], "atoms_that_move_A": [["Ni", 2.42], ["Ag", 2.31]], "Ni_at_the_top": {"height_A": 0.81, "neighbours_A": {"Ag": [2.53, 2.55, 2.57, 2.58, 2.62, 2.76, 2.77, 2.9]}, "next_atom_beyond_those_A": 3.21, "Voronoi_volume_A3": 15.9, "Bader_charge_e": 0.04, "moment_muB": 0.0}, "top_over_its_two_ends_eV": {"r²SCAN": [0.66, 0.26]}, "top_over_the_lowest_form_eV": {"r²SCAN": 0.66}}, {"hop": 2, "between_forms": ["one that isn't listed", "one that isn't listed"], "atoms_that_move_A": [["Ni", 1.69]], "Ni_at_the_top": {"height_A": 1.11, "neighbours_A": {"Ag": [2.64, 2.64, 2.67, 2.67, 2.74, 2.75, 2.88, 3.16]}, "next_atom_beyond_those_A": 3.32, "Voronoi_volume_A3": 17.8, "Bader_charge_e": 0.08, "moment_muB": -0.0}, "top_over_the_lowest_form_eV": {"r²SCAN": 0.99}}, {"hop": 3, "between_forms": ["A", "C"], "atoms_that_move_A": [["Ni", 3.26], ["Ag", 0.88]], "Ni_at_the_top": {"height_A": 0.96, "neighbours_A": {"Ag": [2.39, 2.48, 2.57, 2.58, 2.74, 2.76]}, "next_atom_beyond_those_A": 3.07, "Voronoi_volume_A3": 16.8, "Bader_charge_e": 0.05, "moment_muB": -0.0}, "top_over_its_two_ends_eV": {"r²SCAN": [0.99, 0.48]}, "top_over_the_lowest_form_eV": {"r²SCAN": 0.99}}], "lowest_route_along_[001]": {"hops_in_a_repeat": 3, "repeat_A": {"[001]": 4.11, "[1-30]": 0.0}, "highest_hop": 1, "migration_barrier_eV": {"r²SCAN": 0.66, "PBEsol": 0.72, "RPBE": 0.6}}, "lowest_route_along_[1-30]": {"hops_in_a_repeat": 7, "repeat_A": {"[001]": 0.0, "[1-30]": 6.49}, "highest_hop": 3, "migration_barrier_eV": {"r²SCAN": 0.99, "PBEsol": 1.1, "RPBE": 0.9}}}], "result": {"in the perfect crystal": {"carried_in_r²SCAN_by": "Ni in place of Ag, with one Ag vacancy", "activation_energy_eV": {"r²SCAN": 1.64, "PBEsol": 2.0, "RPBE": 1.46}}, "along [001]": {"carried_in_r²SCAN_by": "Ni as an interstitial, or on a site beside an interstitial Ag atom", "activation_energy_eV": {"r²SCAN": 0.66, "PBEsol": 0.72, "RPBE": 0.6}}, "along [1-30]": {"carried_in_r²SCAN_by": "Ni as an interstitial, or on a site beside an interstitial Ag atom", "activation_energy_eV": {"r²SCAN": 0.99, "PBEsol": 1.1, "RPBE": 0.9}}, "segregation_energy_eV_negative_if_bound": {"r²SCAN": -0.31, "PBEsol": -0.28, "RPBE": -0.26}, "easiest_top_over_the_lowest_state_in_the_perfect_crystal_eV": {"r²SCAN": 0.35, "PBEsol": 0.45, "RPBE": 0.34}, "easiest_direction_less_the_perfect_crystal_eV": {"r²SCAN": -0.98, "PBEsol": -1.28, "RPBE": -0.86}, "agreement": "The methods agree on the sign. In r²SCAN, PBEsol and RPBE the activation energy is lower along the boundary. They span 0.42 eV, or 33% of the largest.", "with_the_segregation_energy_counted": {"about": "That difference plus the segregation energy is the change in the activation energy of the flux of Ni, while it's dilute and in equilibrium with the perfect crystal. A strongly bound one soon fills its sites, and then gains less.", "easiest_direction_less_the_perfect_crystal_eV": {"r²SCAN": -1.28, "PBEsol": -1.55, "RPBE": -1.11}, "agreement": "The methods agree on the sign. In r²SCAN, PBEsol and RPBE that flux has a lower activation energy along the boundary. They span 0.44 eV, or 28% of the largest."}, "log10_rates": {"about": "The common logarithm of (kT/h) exp(−E/kT), per second, with that activation energy as E. The prefactor is assumed, and entropies and correlation are left out, so it may be off by a few powers of ten.", "at_100_C": {"easiest direction": {"r²SCAN": 4.0, "PBEsol": 3.2, "RPBE": 4.8, "spread": 1.6}, "perfect crystal": {"r²SCAN": -9.3, "PBEsol": -14.1, "RPBE": -6.8, "spread": 7.3}}, "at_400_C": {"easiest direction": {"r²SCAN": 8.2, "PBEsol": 7.8, "RPBE": 8.7, "spread": 0.9}, "perfect crystal": {"r²SCAN": 0.9, "PBEsol": -1.8, "RPBE": 2.2, "spread": 4.0}}}}, "structures": {"of": "Ni as an interstitial, or on a site beside an interstitial Ag atom, at the boundary, relaxed in r²SCAN", "cell_A": [[8.2101, 6.4907, 0.0], [-8.2101, 6.4907, 0.0], [0.0, 0.0, 26.7494]], "boundary_at_z_A": 13.37, "symbols": "Ag Ag Ag Ag Ag Ag Ag Ag Ag Ag Ag Ag Ag Ag Ag Ag Ag Ag Ag Ag Ag Ag Ag Ag Ag Ag Ag Ag Ag Ag Ag Ag Ag Ag Ag Ag Ag Ag Ag Ag Ag Ag Ag Ag Ag Ag Ag Ag Ag Ag Ag Ag Ag Ag Ag Ag Ag Ag Ag Ag Ag Ag Ag Ag Ag Ag Ag Ag Ag Ag Ag Ag Ag Ag Ag Ag Ag Ag Ag Ag Ag Ag Ag Ag Ag Ag Ag Ag Ag Ag Ag Ag Ag Ag Ag Ag Ag Ag Ag Ag Ag Ag Ag Ag Ag Ag Ag Ag Ag Ag Ag Ag Ag Ag Ag Ag Ag Ag Ag Ag Ag Ag Ag Ag Ag Ag Ag Ag Ag Ag Ag Ag Ag Ag Ag Ag Ag Ag Ag Ag Ag Ag Ag Ag Ag Ag Ag Ag Ag Ag Ag Ag Ag Ag Ag Ag Ag Ag Ag Ag Ni", "lowest_form_A": [[-3.08, 10.75, 0.0], [-1.03, 8.63, 0.0], [-3.08, 6.84, 1.32], [-1.03, 11.35, 1.8], [-1.03, 11.35, 24.95], [-3.08, 6.84, 25.42], [1.03, 4.26, 0.0], [3.08, 2.14, 0.0], [1.03, 0.36, 1.32], [3.08, 4.86, 1.8], [3.08, 4.86, 24.95], [1.03, 0.36, 25.42], [1.03, 10.75, 0.0], [3.08, 8.63, 0.0], [1.03, 6.84, 1.32], [3.08, 11.35, 1.8], [3.08, 11.35, 24.95], [1.03, 6.84, 25.42], [5.13, 10.75, 0.0], [7.18, 8.63, 0.0], [5.13, 6.84, 1.32], [7.18, 11.35, 1.8], [7.18, 11.35, 24.95], [5.13, 6.84, 25.42], [-3.08, 9.4, 2.42], [-1.03, 7.5, 3.12], [-3.08, 11.98, 3.78], [-1.02, 10.06, 4.41], [-3.08, 8.11, 5.04], [-1.02, 12.65, 5.72], [-3.07, 10.7, 6.36], [-1.02, 8.76, 7.0], [-3.08, 6.81, 7.63], [-1.01, 11.34, 8.33], [-3.08, 9.39, 8.94], [-1.02, 7.47, 9.58], [-3.1, 11.96, 10.2], [-1.04, 10.03, 10.94], [-3.11, 8.12, 11.57], [-1.12, 12.57, 12.03], [-1.06, 8.68, 13.37], [-3.18, 10.74, 13.37], [-1.13, 12.57, 14.71], [-3.1, 8.13, 15.17], [-1.04, 10.03, 15.81], [-3.1, 11.97, 16.55], [-1.02, 7.48, 17.16], [-3.08, 9.4, 17.8], [-1.01, 11.35, 18.42], [-3.08, 6.81, 19.12], [-1.02, 8.76, 19.75], [-3.07, 10.7, 20.39], [-1.02, 12.65, 21.03], [-3.08, 8.12, 21.71], [-1.02, 10.06, 22.34], [-3.07, 11.98, 22.97], [-1.03, 7.5, 23.64], [-3.08, 9.4, 24.33], [1.03, 2.91, 2.42], [3.08, 1.0, 3.12], [1.02, 5.49, 3.77], [3.08, 3.57, 4.4], [1.02, 1.62, 5.05], [3.08, 6.16, 5.71], [1.02, 4.22, 6.33], [3.08, 2.26, 6.98], [1.02, 0.31, 7.66], [3.07, 4.86, 8.3], [1.02, 2.94, 8.89], [3.1, 0.98, 9.56], [1.02, 5.46, 10.26], [3.1, 3.58, 10.94], [1.02, 1.7, 11.36], [3.1, 6.12, 12.04], [2.95, 2.17, 13.37], [1.02, 4.42, 13.38], [3.11, 6.12, 14.7], [1.02, 1.71, 15.39], [3.1, 3.58, 15.81], [1.03, 5.47, 16.48], [3.1, 0.98, 17.19], [1.03, 2.94, 17.86], [3.07, 4.86, 18.45], [1.03, 0.31, 19.08], [3.08, 2.27, 19.77], [1.03, 4.22, 20.42], [3.08, 6.16, 21.04], [1.03, 1.62, 21.7], [3.08, 3.57, 22.35], [1.03, 5.49, 22.98], [3.08, 1.0, 23.63], [1.03, 2.91, 24.32], [1.03, 9.4, 2.42], [3.08, 7.5, 3.12], [1.03, 11.98, 3.78], [3.08, 10.06, 4.41], [1.02, 8.11, 5.04], [3.07, 12.65, 5.72], [1.02, 10.7, 6.36], [3.07, 8.76, 7.0], [1.02, 6.8, 7.65], [3.06, 11.34, 8.33], [1.02, 9.4, 8.97], [3.08, 7.47, 9.58], [1.02, 11.96, 10.32], [3.09, 10.03, 10.94], [1.02, 8.09, 11.58], [3.16, 12.57, 12.03], [3.11, 8.68, 13.37], [1.02, 10.61, 13.34], [3.18, 12.58, 14.71], [1.02, 8.1, 15.16], [3.09, 10.03, 15.81], [1.02, 11.96, 16.42], [3.07, 7.48, 17.16], [1.03, 9.4, 17.77], [3.06, 11.34, 18.42], [1.03, 6.81, 19.1], [3.07, 8.76, 19.75], [1.03, 10.7, 20.38], [3.07, 12.65, 21.03], [1.03, 8.11, 21.7], [3.08, 10.06, 22.34], [1.03, 11.98, 22.97], [3.08, 7.5, 23.64], [1.03, 9.4, 24.33], [5.13, 9.4, 2.42], [7.18, 7.49, 3.12], [5.13, 11.98, 3.78], [7.18, 10.06, 4.4], [5.13, 8.11, 5.04], [7.18, 12.65, 5.71], [5.12, 10.7, 6.36], [7.18, 8.76, 6.98], [5.12, 6.81, 7.63], [7.19, 11.35, 8.3], [5.13, 9.39, 8.94], [7.16, 7.47, 9.56], [5.14, 11.96, 10.21], [7.16, 10.07, 10.94], [5.15, 8.12, 11.57], [7.16, 12.61, 12.04], [7.3, 8.66, 13.37], [5.22, 10.74, 13.37], [7.15, 12.62, 14.7], [5.15, 8.13, 15.17], [7.16, 10.07, 15.81], [5.15, 11.97, 16.55], [7.16, 7.48, 17.19], [5.13, 9.4, 17.8], [7.19, 11.35, 18.45], [5.13, 6.81, 19.12], [7.18, 8.76, 19.77], [5.12, 10.7, 20.39], [7.18, 12.66, 21.04], [5.13, 8.12, 21.71], [7.18, 10.06, 22.35], [5.13, 11.98, 22.97], [7.18, 7.49, 23.63], [5.13, 9.4, 24.33], [1.02, 0.18, 13.38]], "top_of_the_easiest_route_A": [[-3.08, 10.75, 0.0], [-1.03, 8.63, 0.0], [-3.08, 6.84, 1.32], [-1.03, 11.35, 1.8], [-1.03, 11.35, 24.95], [-3.08, 6.84, 25.42], [1.03, 4.26, 0.0], [3.08, 2.14, 0.0], [1.03, 0.36, 1.32], [3.08, 4.86, 1.8], [3.08, 4.86, 24.95], [1.03, 0.36, 25.42], [1.03, 10.75, 0.0], [3.08, 8.63, 0.0], [1.03, 6.84, 1.32], [3.08, 11.35, 1.8], [3.08, 11.35, 24.95], [1.03, 6.84, 25.42], [5.13, 10.75, 0.0], [7.18, 8.63, 0.0], [5.13, 6.84, 1.32], [7.18, 11.35, 1.8], [7.18, 11.35, 24.95], [5.13, 6.84, 25.42], [-3.08, 9.41, 2.42], [-1.02, 7.52, 3.11], [-3.07, 12.02, 3.78], [-1.01, 10.11, 4.4], [-3.07, 8.17, 5.04], [-1.02, 12.72, 5.72], [-3.07, 10.78, 6.34], [-0.99, 8.85, 6.99], [-3.07, 6.93, 7.62], [-1.0, 11.44, 8.32], [-3.06, 9.54, 8.88], [-0.97, 7.63, 9.56], [-3.04, 12.04, 10.3], [-0.87, 10.2, 10.97], [-2.99, 8.51, 11.44], [-0.91, 12.72, 12.05], [-1.08, 8.68, 13.39], [-3.13, 10.83, 13.38], [-1.01, 12.48, 14.7], [-3.15, 7.97, 15.16], [-1.08, 9.93, 15.86], [-3.09, 11.85, 16.5], [-1.07, 7.35, 17.16], [-3.11, 9.29, 17.79], [-1.07, 11.25, 18.47], [-3.1, 6.72, 19.12], [-1.05, 8.67, 19.76], [-3.1, 10.63, 20.4], [-1.04, 12.59, 21.05], [-3.09, 8.06, 21.72], [-1.04, 10.02, 22.35], [-3.09, 11.95, 22.97], [-1.03, 7.47, 23.63], [-3.08, 9.39, 24.33], [1.02, 2.92, 2.42], [3.08, 1.03, 3.11], [1.03, 5.52, 3.78], [3.08, 3.61, 4.41], [1.03, 1.68, 5.05], [3.09, 6.22, 5.71], [1.04, 4.28, 6.35], [3.09, 2.34, 7.01], [1.04, 0.42, 7.64], [3.09, 4.97, 8.32], [1.03, 3.02, 8.91], [3.11, 1.07, 9.71], [1.02, 5.58, 10.23], [3.05, 3.7, 10.93], [0.96, 1.88, 11.45], [3.08, 6.19, 12.05], [3.02, 2.14, 13.29], [1.03, 4.36, 13.32], [3.05, 6.01, 14.71], [1.04, 1.48, 15.18], [3.05, 3.45, 15.78], [0.99, 5.37, 16.49], [3.05, 0.89, 17.21], [1.02, 2.81, 17.8], [3.06, 4.76, 18.43], [1.01, 0.24, 19.14], [3.06, 2.19, 19.77], [1.02, 4.14, 20.4], [3.06, 6.1, 21.04], [1.02, 1.58, 21.72], [3.07, 3.53, 22.36], [1.02, 5.46, 22.97], [3.07, 0.98, 23.64], [1.02, 2.9, 24.33], [1.03, 9.41, 2.42], [3.08, 7.52, 3.11], [1.03, 12.02, 3.79], [3.09, 10.1, 4.41], [1.04, 8.17, 5.04], [3.09, 12.72, 5.71], [1.05, 10.78, 6.37], [3.1, 8.83, 7.01], [1.05, 6.91, 7.65], [3.1, 11.45, 8.32], [1.11, 9.53, 8.99], [3.1, 7.6, 9.63], [1.07, 12.14, 10.18], [3.08, 10.48, 11.3], [1.07, 8.24, 11.57], [4.43, 12.74, 12.62], [3.06, 8.62, 13.44], [0.96, 10.59, 13.68], [2.97, 12.43, 14.82], [0.96, 7.97, 15.2], [3.04, 9.89, 15.91], [0.96, 11.84, 16.6], [3.06, 7.35, 17.18], [0.98, 9.28, 17.82], [3.06, 11.26, 18.46], [1.0, 6.71, 19.11], [3.06, 8.68, 19.76], [1.01, 10.63, 20.4], [3.07, 12.59, 21.05], [1.01, 8.06, 21.71], [3.07, 10.02, 22.35], [1.02, 11.95, 22.97], [3.07, 7.47, 23.63], [1.02, 9.39, 24.33], [5.13, 9.41, 2.42], [7.19, 7.52, 3.12], [5.14, 12.02, 3.79], [7.18, 10.1, 4.41], [5.14, 8.16, 5.05], [7.2, 12.72, 5.71], [5.14, 10.77, 6.38], [7.17, 8.83, 7.0], [5.13, 6.89, 7.67], [7.21, 11.44, 8.29], [5.09, 9.51, 9.01], [7.14, 7.59, 9.58], [5.18, 12.12, 10.11], [7.11, 10.19, 10.97], [5.11, 8.23, 11.6], [7.22, 12.75, 12.0], [7.24, 8.67, 13.4], [5.16, 10.46, 13.86], [7.12, 12.48, 14.66], [5.15, 7.93, 15.2], [7.21, 9.93, 15.87], [5.11, 11.86, 16.55], [7.18, 7.36, 17.18], [5.12, 9.29, 17.81], [7.17, 11.25, 18.46], [5.11, 6.72, 19.11], [7.17, 8.68, 19.76], [5.12, 10.63, 20.4], [7.17, 12.59, 21.05], [5.12, 8.06, 21.71], [7.18, 10.02, 22.35], [5.13, 11.95, 22.98], [7.18, 7.47, 23.64], [5.13, 9.39, 24.33], [1.81, -0.23, 12.57]]}, "run_times": ["search for forms and paths on the learned potential PET-MAD, 29 runs (107 to 161 atoms): 3 to 4,215 s each on 8 vCPUs (AMD EPYC, Intel Xeon).", "search for forms and paths on the learned potential PET-MAD, 3 runs (159 to 161 atoms): 38 to 8,454 s each on 16 vCPUs (AMD EPYC, Intel Xeon).", "r²SCAN relaxations of forms, paths and saddles in the DFT code, 105 runs (107 to 161 atoms): 158 to 11,060 s each on 16 vCPUs (AMD EPYC, Intel Xeon).", "r²SCAN single point, with a search for lower electronic states, in the DFT code, 24 runs (107 to 161 atoms): 36 to 61 s each on one H200.", "PBEsol stresses of the perfect crystal, for its lattice, in the DFT code (1 atoms): 7 s on 16 vCPUs (AMD EPYC).", "PBEsol single point, with a search for lower electronic states, in the DFT code, 14 runs (107 to 161 atoms): 20 to 38 s each on one H200.", "RPBE stresses of the perfect crystal, for its lattice, in the DFT code (1 atoms): 5 s on 16 vCPUs (AMD EPYC).", "RPBE single point, with a search for lower electronic states, in the DFT code, 16 runs (107 to 161 atoms): 14 to 46 s each on one H200.", "r²SCAN relaxations of forms, paths and saddles in the DFT code, in which at least one calculation stopped for want of memory, 4 runs: 901 to 4,055 s each on 16 vCPUs (AMD EPYC).", "r²SCAN relaxations of forms, paths and saddles in the DFT code, 4 runs (159 to 161 atoms): 527 to 2,965 s each on 32 vCPUs (AMD EPYC, Intel Xeon).", "r²SCAN single point, with a search for lower electronic states, in the DFT code, 9 runs (107 to 159 atoms): 53 to 136 s each on one H100.", "PBEsol single point, with a search for lower electronic states, in the DFT code, 4 runs (107 to 159 atoms): 18 to 34 s each on one H100.", "RPBE single point, with a search for lower electronic states, in the DFT code, 2 runs (159 atoms): 36 to 39 s each on one H100.", "r²SCAN single point, with a search for lower electronic states, in the DFT code, 2 runs (108 to 160 atoms): 256 to 950 s each on 16 vCPUs (AMD EPYC).", "PBEsol single point, with a search for lower electronic states, in the DFT code (160 atoms): 532 s on 16 vCPUs (AMD EPYC).", "RPBE single point, with a search for lower electronic states, in the DFT code (160 atoms): 582 s on 16 vCPUs (AMD EPYC)."]}